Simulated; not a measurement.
{"formula": "RaAgO2", "space_group": "P4/mmm", "property": "plasma frequency and Fermi velocity", "method": {"name": "r²SCAN", "program": "The DFT code and BoltzTraP2 26.3.1", "known_error": "In our tests on 28 metals, its plasma frequencies missed the measured ones by 13% in the median and were mostly too high, most of all in the magnets Fe and FeSn, at 1.7 and 2.6 times the measured."}, "notes": ["BoltzTraP2 interpolated the bands from 648 irreducible k-points. The sums over the Fermi surface are at 300 K, without spin–orbit coupling. The plasma frequency is Drude's, unscreened. All electrons are taken to have one mean free path λ, which isn't calculated. Correlations that make electrons heavier are left out.", "The remaining notes are on the crystal's structure and ground state.", "Rough estimates, from structures that learned potentials relaxed, put some other structures of this formula higher, and DFT didn't calculate them.", "Nearly all the compounds of Ra from which the hull is built are copies of like elements' compounds, so a missing competing phase is likelier than usual."], "caution": "The crystal's structure or ground state is in some doubt; see the notes after the results.", "values": {"plasma_frequency_eV": 4.11, "rms_fermi_velocity_1e5_m_per_s": 8.71, "resistivity_times_mean_free_path_1e-16_ohm_m2": 25.4, "lowest_plasma_frequency_eV": 0.29, "highest_plasma_frequency_eV": 5.03, "resistivity_times_mean_free_path_along_best_axis_1e-16_ohm_m2": 16.9, "resistivity_times_mean_free_path_along_worst_axis_1e-16_ohm_m2": null}, "structure": {"cell": {"a": 4.308, "c": 3.847}, "sites": [["Ag", "1a", 0, 0, 0], ["Ra", "1d", 0.5, 0.5, 0.5], ["O", "2f", 0, 0.5, 0]], "relaxed_in": "r²SCAN", "starting_structure": "a guess, made by putting other elements into another crystal's structure, with its cell estimated from like compounds, by learned potentials and a fit to DFT's volumes"}, "ground_state": {"method": "r²SCAN", "program": "dft", "energy_above_hull_meV_per_atom": 0, "magnetic_order": "none"}, "notes_on_the_results": {"notes": ["The plasma frequency is 5.03 eV in the ab plane and 0.29 along c, with a root mean square of 4.11. On their own k-mesh, these sums have 0.15 states per eV and atom at the Fermi level.", "The resistivity times λ is 16.9 × 10⁻¹⁶ Ω m² in the ab plane and 4800 along c, with a harmonic mean of 25.4. A product of over 999 isn't given as a value, since it is only rough, and the k-mesh's noise can make it far too low.", "The remaining notes are on the crystal's structure and ground state.", "By the formula's charges, there are holes on its Ag or its anions, which r²SCAN may spread too far. So the real crystal may have moments or a gap, as most other salts with such holes do in our calculations."]}, "run_times": {"this_property": ["r²SCAN single point with band energies, 5 runs (4 atoms, 600 k-points): from 16 s (bands at 105 k-points) to 42 s (bands at 648 k-points) on 4 vCPUs (Intel Xeon), summing to 1.9 min.", "BoltzTraP2, band interpolation and Boltzmann transport, 3 runs (4 atoms, 2 bands): from 5 s (105 irreducible k-points) to 7 s (270 irreducible k-points) on 4 vCPUs (AMD EPYC), summing to 18 s.", "Together these used 8.9 vCPU-minutes."]}}